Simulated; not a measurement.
{"formula": "Sr5P3F", "space_group": "P6_3/mcm", "property": "Raman spectrum", "method": {"name": "harmonic modes at Γ, from force constants by displacements in r²SCAN+rVV10, and Born charges and Raman tensors by perturbation theory in r²SCAN, with Placzek's formula for a powder's areas at 532 nm and 300 K, off resonance", "program": "The DFT code, with our own scripts for the modes, their symmetries and their areas", "known_error": "In our tests on 40 insulators, half of 110 measured Raman lines were met within 1.4%, and nine in ten within 7%; the line of largest area was the one that is measured strongest in 8 of 10 crystals (whose spectra we took from memory), and no efficiency was set against a measured one."}, "notes": ["Strongest means of largest area. Widths aren't calculated, and a narrow line may stand taller.", "A mode whose frequency is imaginary or zero has no Raman strength.", "A negative frequency is an imaginary one.", "The remaining notes are on the crystal's structure and ground state.", "The gap in r²SCAN+rVV10 is typically 20 to 30% too narrow, by our tests."], "caution": "Some of these results are doubtful; see the notes after them.", "structure": {"cell": {"a": 8.726, "c": 6.895}, "sites": [["Sr", "4d", "1/3", "2/3", 0], ["Sr", "6g", 0.2471, 0, 0.25], ["P", "6g", 0.6078, 0, 0.25], ["F", "2b", 0, 0, 0]], "relaxed_in": "r²SCAN+rVV10", "starting_structure": "a guess, made by putting other elements into another crystal's structure, and relaxing or resizing it with learned potentials"}, "values": {"lines_allowed_by_symmetry": 10, "strongest_line_cm-1": 251, "strongest_line_percent_of_area": 45, "strongest_line_efficiency_1e-9_per_cm_per_sr": 1400, "total_efficiency_1e-9_per_cm_per_sr": 3100, "lines": [{"frequency_cm-1": -20, "symmetry": "E1g", "area_percent_of_strongest": null, "kinetic_energy_and_motion": "Sr 97%"}, {"frequency_cm-1": 75, "symmetry": "E2g", "area_percent_of_strongest": 16, "kinetic_energy_and_motion": "Sr 99%"}, {"frequency_cm-1": 100, "symmetry": "E1g", "area_percent_of_strongest": 15, "kinetic_energy_and_motion": "Sr 98%"}, {"frequency_cm-1": 106, "symmetry": "E2g", "area_percent_of_strongest": "<1", "kinetic_energy_and_motion": "Sr 92%"}, {"frequency_cm-1": 158, "symmetry": "A1g", "area_percent_of_strongest": 20, "kinetic_energy_and_motion": "Sr 100%"}, {"frequency_cm-1": 169, "symmetry": "E2g", "area_percent_of_strongest": 3, "kinetic_energy_and_motion": "Sr 91%"}, {"frequency_cm-1": 187, "symmetry": "E1g", "area_percent_of_strongest": 58, "kinetic_energy_and_motion": "P 95%"}, {"frequency_cm-1": 226, "symmetry": "E2g", "area_percent_of_strongest": 10, "kinetic_energy_and_motion": "P 94%"}, {"frequency_cm-1": 251, "symmetry": "A1g", "area_percent_of_strongest": 100, "kinetic_energy_and_motion": "P 100%"}, {"frequency_cm-1": 259, "symmetry": "E2g", "area_percent_of_strongest": 2, "kinetic_energy_and_motion": "P 89%"}], "optical_modes_by_where_symmetry_allows_them": {"Raman": "2A1g + 3E1g + 5E2g", "infrared": "3A2u + 5E1u", "neither Raman nor infrared": "3A2g + B1g + 4B1u + 2B2g + 2B2u + 4E2u"}, "mean_electronic_permittivity": 6.99}, "ground_state": {"method": "r²SCAN+rVV10", "program": "dft", "energy_above_hull_meV_per_atom": 0, "magnetic_order": "none"}, "notes_on_the_results": {"notes": ["In the vibration at 251 cm⁻¹, with the largest move of an atom taken as 0.1 Å, the first-order changes of length include −0.08 to +0.10 Å for Sr–P (3.00 to 3.19 Å long, and changing most at 3.15).", "For the three strongest lines, the sites with at least 15% of the kinetic energy are: P (100%) in the A1g line at 251 cm⁻¹; P (95%) in the E1g line at 187 cm⁻¹; Sr2 (100%) in the A1g line at 158 cm⁻¹. An element's sites are numbered in the structure's order.", "With a least direct gap of only 1.19 eV in r²SCAN+rVV10, the Raman strengths are rough, and in our test a gap of 1.2 eV gave ZnO the wrong strongest line. They grow fast as a gap narrows, so any error in the gap shows in them, and a laser of 2.33 eV that is near the real gap, or above it, gives other strengths, by resonance.", "The lowest frequency is too near zero to tell whether the crystal would distort, since for such a vibration a real one under 20 cm⁻¹ can't be told from an imaginary one.", "Its harmonic spectrum, by frozen waves, has a mode of 20i cm⁻¹ at Γ, so the crystal may distort at 0 K, and all of this is for the undistorted structure."]}, "run_times": {"this_property": ["r²SCAN+rVV10 finite-difference Γ-point phonons with their ground state, 2 runs (18 atoms): 78 s (80 k-points) and 3.4 min (252 k-points) on 16 vCPUs (AMD EPYC).", "r²SCAN DFPT permittivity and Born charges with their ground state (18 atoms, 80 k-points, 175-point k-mesh for the density and further k-points of its own for the field's response): 75 s on 16 vCPUs (AMD EPYC).", "r²SCAN DFPT Raman tensors and χ⁽²⁾ with their ground state (18 atoms, 36 k-points, 288-point k-mesh for the density and further k-points of its own for the field's response): 11 min on 16 vCPUs (Intel Xeon).", "Together these used 4.6 vCPU-hours."]}}